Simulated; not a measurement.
{"material": "Pnma MgB₄(101) on F-43m AlSb(110)", "family": "junctions of semiconductors and insulators", "design": {"substrate": "AlSb", "film": "MgB4", "fit": 1}, "method": "One abrupt interface between two stoichiometric slabs in vacuum, at 0 K, with the film strained to the substrate. Indices are on the axes of each space group's standard setting. Each crystal was relaxed beforehand in r²SCAN+rVV10 in VASP. The learned potential PET-MAD ranked its faces and endings, and with D3 chose the arrangement, and but for magnetic metals and some other magnets set the film's thinning and inner displacements and each slab's far face, which DFT holds as they are. r²SCAN+rVV10 in our DFT code (PAW, 480 eV, dipole correction) relaxed up to 6 Å on each side of the interface, and the same atoms of each slab alone, for up to three pairs of endings. The values are those of the pair with the highest work of separation less the cost of its two cuts, which is the potential's less what the bare slabs gain in DFT. Band edges are those of the unstrained bulk crystals in HSE06, plus any spin–orbit shift from r²SCAN in VASP, lined up by the atoms' potentials in each slab's middle, and followed to the interface along any field there.", "check_against_measurements": {"summary": "The valence offsets were compared with published measurements on 103 pairs, whatever face was measured, and the conduction offsets on 40, many of them derived from measured gaps. They were 0.91 and 0.93 eV off (root mean square). Half of the valence offsets were within 0.38 eV, but 19 missed by over 1 eV, and the worst by 3.9 eV. Sorted afterwards, those with a face that is said to be made neutral by a partly filled plane, or with a warning of a field, did no better than predicting no change, and those with a gap of over 6 eV were about 1.2 eV off. The work and the dipole are unchecked. About a fifth of the library was added after this comparison: most of its magnets, ordered alloys and semimetals, every crystal of over 24 atoms, and those with Pr, Nd or a noble gas.", "properties": {"valence offset": {"bar": "missed, with a mean error in a change of 0.92 eV, against a bar of 0.35 and 1.76 for predicting no change", "least_change_taken_as_resolved": "0.95 eV"}, "conduction offset": {"bar": "missed, with a mean error in a change of 0.70 eV, against a bar of 0.35 and 1.42 for predicting no change", "least_change_taken_as_resolved": "0.95 eV"}}}, "known_limit": "Our DFT code often warns that a k-mesh, which is shifted off Γ, lacks the crystal's symmetry. For 107 bulk crystals with that warning, the HSE06 gaps were within 0.1 eV of VASP's. Its effect on the slabs is untested.", "warnings": ["Nothing tests how far the two crystals would react in time, or whether this interface could be grown. Other faces, endings or oxygen contents can give very different values."], "caution": "Some of these results are doubtful; see the notes after them.", "substrate": {"formula": "AlSb", "space_group": "F-43m", "lattice_lengths_A": [6.165, 6.165, 6.165], "face": "(110)", "cells_in_the_ending": 1, "outer_planes_before_relaxing": "AlSb, AlSb at 2.2 Å", "on_the_relaxed_bare_face": "each element's outermost atom lies at a depth of 0.0 Å for Sb and 0.8 Å for Al", "hse06_gap_eV": 1.55, "r2scan_rvv10_gap_without_spin_orbit_coupling_eV": 1.45, "spin_orbit_coupling_included": true, "bare_ionisation_energy_eV": 5.07, "bare_electron_affinity_eV": 3.52}, "film": {"formula": "MgB4", "space_group": "Pnma", "lattice_lengths_A": [5.467, 4.377, 7.393], "face": "(101)", "cells_in_the_ending": 1, "outer_planes_before_relaxing": "MgB, Mg at 0.5 Å, B₃ at 1.0 Å, B₄ at 1.5 Å", "on_the_relaxed_bare_face": "each element's outermost atom lies at a depth of 0.0 Å for Mg and 0.2 Å for B", "note": "The lattice lengths are the unstrained crystal's, and the bare levels the strained film's.", "hse06_gap_eV": 0.67, "r2scan_rvv10_gap_without_spin_orbit_coupling_eV": 0.44, "spin_orbit_coupling_included": false, "bare_ionisation_energy_eV": 2.88, "bare_electron_affinity_eV": 2.21}, "fit": "2 cells of MgB₄(101) on 3 of AlSb(110), with [010] along [1-10], in 80.6 Å² and 266 atoms; the film is strained by +0.6% and −0.4% in the plane and +0.0% along its normal", "values": {"valence_offset_eV": 0.59, "conduction_offset_eV": -0.29, "work_of_separation_J_per_m2": 1.32, "shortest_distance_across_A": 2.08, "interface_dipole_eV": -1.6, "alignment": "straddling (type I), with the lower conduction edge in MgB₄ and the higher valence edge in MgB₄"}, "standard_errors": {}, "definitions": {"valence_offset_eV": "The film's valence edge less the substrate's.", "conduction_offset_eV": "The film's conduction edge less the substrate's.", "work_of_separation_J_per_m2": "The energy to part the interface into two relaxed slabs, with the film still strained.", "shortest_distance_across_A": "The shortest distance between an atom of the substrate and one of the film.", "interface_dipole_eV": "How far joining raises the film's levels against the substrate's, from where a common vacuum level puts them."}, "search": ["the learned potential PET-MAD, with D3's dispersion, relaxed 32 placings, and has a work of separation of 1.51 J/m² for this one", "AlSb ends, before relaxing and in one cell of its face, in AlSb, AlSb at 2.2 Å", "MgB₄ ends, before relaxing and in one cell of its face, in MgB, Mg at 0.5 Å, B₃ at 1.0 Å, B₄ at 1.5 Å"], "other_endings": [], "bonding": "shortest distance across 2.08 Å (B–Al, the film's atom first); contacts within 1.17 times their covalent radii and 0.7 Å of both atoms' shortest: B–Al 1.2 per nm² at 2.08 Å, B–Sb 2.5 per nm² at 2.28–2.43 Å, Mg–Sb 3.7 per nm² at 2.64–3.07 Å, Mg–Al 2.5 per nm² at 2.94–2.97 Å", "structure": {"cell_A": [[4.359, 0.0, 0.0], [0.0, 18.496, 0.0], [0.0, 0.0, 60.48]], "symbols": "Al Sb Al Sb Al Sb Al Sb Al Sb Al Sb Al Sb Al Sb Al Sb Al Sb Al Sb Al Sb Al Sb Al Sb Al Sb Al Sb Al Sb Al Sb Al Sb Al Sb Al Sb Al Sb Al Sb Al Sb Al Sb Al Sb Al Sb Al Sb Al Sb Al Sb Al Sb Al Sb Al Sb B Mg Mg B B B B B B B B B B B B B B Mg Mg B B Mg Mg B B B B B B B B B B B B B B Mg Mg B B Mg Mg B B B B B B B B B B B B B B Mg Mg B B Mg Mg B B B B B B B B B B B B B B Mg Mg B B Mg Mg B B B B B B B B B B B B B B Mg Mg B B Mg Mg B B B B B B B B B B B B B B Mg Mg B B Mg Mg B B B B B B B B B B B B B B Mg Mg B B Mg Mg B B B B B B B B B B B B B B Mg Mg B B Mg Mg B B B B B B B B B B B B B B Mg Mg B B Mg Mg B B B B B B B B B B B B B B Mg Mg B", "substrate_atoms": 66, "positions_from_the_learned_potential_A": [[4.35, 0.49, 8.68], [2.18, 1.73, 7.87], [2.18, 3.06, 10.2], [0.0, 4.61, 10.34], [4.36, 0.02, 12.5], [2.18, 1.57, 12.45], [2.18, 3.08, 14.66], [0.0, 4.62, 14.66], [0.0, 0.0, 16.84], [2.18, 1.54, 16.84], [2.18, 3.08, 19.01], [0.0, 4.62, 19.01], [0.0, 0.0, 21.19], [2.18, 1.54, 21.19], [2.18, 3.08, 23.37], [0.0, 4.62, 23.37], [4.34, 0.05, 25.57], [2.18, 1.59, 25.56], [2.08, 3.1, 27.74], [4.33, 4.67, 27.99], [3.34, 18.11, 30.14], [1.19, 1.35, 29.59], [4.35, 6.65, 8.68], [2.18, 7.9, 7.87], [2.18, 9.22, 10.2], [0.0, 10.77, 10.34], [4.36, 6.19, 12.5], [2.18, 7.74, 12.45], [2.18, 9.25, 14.66], [0.0, 10.79, 14.66], [0.0, 6.17, 16.84], [2.18, 7.71, 16.84], [2.18, 9.25, 19.01], [0.0, 10.79, 19.01], [0.0, 6.17, 21.19], [2.18, 7.71, 21.19], [2.18, 9.25, 23.37], [0.0, 10.79, 23.37], [0.04, 6.08, 25.63], [2.24, 7.61, 25.56], [2.48, 9.17, 27.7], [0.3, 10.64, 27.65], [0.63, 6.19, 30.3], [2.77, 7.8, 30.08], [4.35, 12.82, 8.68], [2.18, 14.06, 7.87], [2.18, 15.39, 10.2], [0.0, 16.94, 10.34], [4.36, 12.35, 12.5], [2.18, 13.9, 12.45], [2.18, 15.41, 14.66], [0.0, 16.95, 14.66], [0.0, 12.33, 16.84], [2.18, 13.87, 16.84], [2.18, 15.41, 19.01], [0.0, 16.95, 19.01], [0.0, 12.33, 21.19], [2.18, 13.87, 21.19], [2.18, 15.41, 23.37], [0.0, 16.95, 23.37], [4.33, 12.28, 25.56], [2.13, 13.8, 25.42], [2.0, 15.52, 27.41], [4.14, 17.0, 27.73], [0.66, 12.38, 29.59], [2.79, 13.79, 29.1], [3.07, 6.92, 52.55], [0.89, 13.7, 52.51], [3.13, 9.25, 52.61], [0.9, 10.42, 51.86], [1.7, 6.57, 51.81], [0.08, 6.57, 51.81], [3.07, 12.96, 51.59], [3.07, 14.7, 51.37], [1.73, 11.93, 51.31], [0.05, 11.93, 51.31], [2.24, 10.31, 50.66], [3.92, 10.31, 50.64], [0.89, 7.53, 50.49], [0.89, 9.27, 50.42], [2.23, 6.39, 50.06], [3.91, 6.39, 50.06], [3.07, 11.82, 50.09], [0.89, 13.38, 49.5], [3.07, 8.49, 49.2], [0.89, 6.46, 49.03], [3.07, 12.42, 48.45], [0.9, 10.41, 48.35], [3.07, 14.71, 47.92], [0.89, 7.12, 47.42], [1.73, 12.49, 47.41], [0.05, 12.49, 47.41], [3.07, 9.63, 47.08], [3.07, 11.36, 46.95], [1.73, 8.62, 46.84], [0.05, 8.62, 46.84], [2.23, 6.99, 46.24], [3.91, 7.0, 46.24], [0.89, 13.5, 46.13], [0.89, 5.99, 45.99], [2.23, 12.37, 45.68], [3.9, 12.38, 45.68], [3.07, 8.49, 45.66], [0.89, 10.15, 45.15], [3.07, 14.45, 44.75], [0.89, 12.46, 44.64], [3.07, 9.13, 44.04], [0.89, 7.15, 43.93], [3.07, 11.44, 43.53], [0.89, 13.09, 43.03], [1.73, 9.22, 43.01], [0.05, 9.22, 43.01], [3.07, 6.36, 42.69], [3.07, 8.09, 42.55], [1.73, 14.6, 42.45], [0.05, 14.6, 42.44], [2.23, 12.97, 41.84], [3.91, 12.97, 41.84], [0.89, 10.24, 41.74], [0.89, 11.97, 41.6], [2.23, 9.1, 41.28], [3.9, 9.11, 41.28], [3.07, 14.47, 41.26], [0.89, 6.88, 40.76], [3.07, 11.18, 40.35], [0.89, 9.19, 40.25], [3.07, 5.86, 39.65], [0.89, 13.12, 39.54], [3.07, 8.18, 39.13], [0.89, 9.83, 38.63], [1.73, 5.95, 38.62], [0.05, 5.96, 38.62], [3.07, 12.33, 38.3], [3.07, 14.07, 38.16], [1.73, 11.33, 38.05], [0.05, 11.33, 38.05], [2.23, 9.7, 37.45], [3.91, 9.7, 37.45], [0.89, 6.97, 37.34], [0.89, 8.7, 37.2], [2.23, 5.83, 36.89], [3.9, 5.84, 36.89], [3.07, 11.2, 36.87], [0.89, 12.86, 36.38], [3.05, 7.91, 35.92], [0.88, 5.92, 35.84], [3.03, 11.86, 35.29], [0.85, 9.87, 35.15], [3.07, 14.18, 34.75], [0.85, 6.56, 34.19], [1.69, 11.93, 34.27], [0.01, 11.94, 34.27], [3.03, 9.09, 33.83], [3.02, 10.82, 33.8], [1.68, 8.06, 33.62], [0.02, 8.08, 33.57], [2.21, 6.41, 33.07], [3.86, 6.42, 33.06], [0.87, 12.93, 32.99], [0.93, 14.68, 32.83], [2.19, 11.79, 32.52], [3.86, 11.78, 32.54], [3.01, 7.88, 32.48], [1.03, 9.59, 31.88], [3.14, 13.92, 31.72], [0.82, 11.78, 31.57], [3.07, 16.17, 52.55], [0.89, 4.45, 52.51], [3.13, 0.0, 52.61], [0.9, 1.17, 51.86], [1.7, 15.81, 51.81], [0.08, 15.81, 51.81], [3.07, 3.71, 51.59], [3.07, 5.45, 51.37], [1.73, 2.68, 51.31], [0.05, 2.68, 51.31], [2.24, 1.06, 50.66], [3.92, 1.07, 50.64], [0.89, 16.78, 50.49], [0.89, 0.03, 50.42], [2.23, 15.64, 50.06], [3.91, 15.64, 50.06], [3.07, 2.57, 50.09], [0.89, 4.13, 49.5], [3.07, 17.74, 49.2], [0.89, 15.7, 49.03], [3.07, 3.17, 48.45], [0.9, 1.16, 48.35], [3.07, 5.47, 47.92], [0.89, 16.36, 47.42], [1.73, 3.25, 47.41], [0.05, 3.25, 47.41], [3.07, 0.38, 47.08], [3.07, 2.11, 46.95], [1.73, 17.87, 46.84], [0.05, 17.87, 46.84], [2.23, 16.24, 46.24], [3.91, 16.24, 46.24], [0.89, 4.26, 46.13], [0.89, 15.24, 45.99], [2.23, 3.12, 45.68], [3.9, 3.13, 45.68], [3.07, 17.74, 45.66], [0.89, 0.9, 45.15], [3.07, 5.2, 44.75], [0.89, 3.21, 44.64], [3.07, 18.38, 44.04], [0.89, 16.39, 43.93], [3.07, 2.2, 43.53], [0.89, 3.85, 43.03], [1.73, 18.47, 43.01], [0.05, 18.47, 43.01], [3.07, 15.6, 42.69], [3.07, 17.34, 42.55], [1.73, 5.35, 42.45], [0.05, 5.35, 42.44], [2.23, 3.73, 41.84], [3.91, 3.73, 41.84], [0.89, 0.99, 41.74], [0.89, 2.72, 41.6], [2.23, 18.35, 41.28], [3.9, 18.36, 41.28], [3.07, 5.22, 41.26], [0.89, 16.13, 40.76], [3.07, 1.93, 40.35], [0.89, 18.44, 40.25], [3.07, 15.11, 39.65], [0.89, 3.88, 39.54], [3.07, 17.42, 39.13], [0.89, 0.58, 38.63], [1.73, 15.2, 38.62], [0.05, 15.2, 38.62], [3.07, 3.09, 38.3], [3.07, 4.82, 38.16], [1.73, 2.08, 38.05], [0.05, 2.08, 38.05], [2.23, 0.46, 37.45], [3.91, 0.46, 37.45], [0.89, 16.21, 37.34], [0.89, 17.94, 37.2], [2.23, 15.08, 36.89], [3.9, 15.09, 36.89], [3.07, 1.95, 36.87], [0.9, 3.61, 36.38], [3.11, 17.15, 35.9], [0.89, 15.18, 35.86], [3.1, 2.63, 35.27], [0.93, 0.66, 35.19], [3.08, 4.92, 34.77], [0.93, 15.85, 34.26], [1.76, 2.74, 34.23], [0.09, 2.73, 34.22], [3.13, 18.36, 33.84], [3.11, 1.6, 33.78], [1.81, 17.31, 33.66], [0.11, 17.33, 33.65], [2.28, 15.7, 33.03], [3.97, 15.71, 33.03], [0.91, 3.71, 32.9], [0.86, 5.45, 32.57], [2.28, 2.58, 32.53], [3.95, 2.56, 32.49], [3.18, 17.22, 32.37], [1.08, 0.31, 32.17], [2.98, 4.59, 31.58], [0.95, 2.45, 31.57]], "relaxed_positions_A": [[4.35, 0.49, 8.68], [2.18, 1.73, 7.87], [2.18, 3.06, 10.2], [0.0, 4.61, 10.34], [4.36, 0.02, 12.5], [2.18, 1.57, 12.45], [2.18, 3.08, 14.66], [0.0, 4.62, 14.66], [0.0, 0.0, 16.84], [2.18, 1.54, 16.84], [2.18, 3.08, 19.01], [0.0, 4.62, 19.01], [0.0, 0.0, 21.19], [2.18, 1.54, 21.19], [2.18, 3.08, 23.37], [0.0, 4.62, 23.37], [4.38, 0.07, 25.57], [2.21, 1.61, 25.55], [2.13, 3.13, 27.72], [4.38, 4.74, 28.01], [3.34, 18.14, 30.14], [1.21, 1.41, 29.58], [4.35, 6.65, 8.68], [2.18, 7.9, 7.87], [2.18, 9.22, 10.2], [0.0, 10.77, 10.34], [4.36, 6.19, 12.5], [2.18, 7.74, 12.45], [2.18, 9.25, 14.66], [0.0, 10.79, 14.66], [0.0, 6.17, 16.84], [2.18, 7.71, 16.84], [2.18, 9.25, 19.01], [0.0, 10.79, 19.01], [0.0, 6.17, 21.19], [2.18, 7.71, 21.19], [2.18, 9.25, 23.37], [0.0, 10.79, 23.37], [0.06, 6.1, 25.62], [2.26, 7.61, 25.56], [2.49, 9.2, 27.67], [0.3, 10.66, 27.65], [0.59, 6.23, 30.35], [2.73, 7.84, 30.12], [4.35, 12.82, 8.68], [2.18, 14.06, 7.87], [2.18, 15.39, 10.2], [0.0, 16.94, 10.34], [4.36, 12.35, 12.5], [2.18, 13.9, 12.45], [2.18, 15.41, 14.66], [0.0, 16.95, 14.66], [0.0, 12.33, 16.84], [2.18, 13.87, 16.84], [2.18, 15.41, 19.01], [0.0, 16.95, 19.01], [0.0, 12.33, 21.19], [2.18, 13.87, 21.19], [2.18, 15.41, 23.37], [0.0, 16.95, 23.37], [4.34, 12.3, 25.55], [2.13, 13.82, 25.43], [2.01, 15.54, 27.42], [4.14, 17.03, 27.72], [0.69, 12.41, 29.6], [2.82, 13.81, 29.11], [3.06, 6.92, 52.59], [0.88, 13.69, 52.56], [3.12, 9.25, 52.65], [0.88, 10.41, 51.9], [1.69, 6.56, 51.85], [0.06, 6.56, 51.85], [3.06, 12.95, 51.63], [3.06, 14.7, 51.41], [1.72, 11.92, 51.35], [0.04, 11.92, 51.35], [2.22, 10.3, 50.7], [3.9, 10.31, 50.69], [0.88, 7.52, 50.53], [0.88, 9.27, 50.47], [2.22, 6.39, 50.1], [3.89, 6.39, 50.1], [3.06, 11.81, 50.13], [0.88, 13.37, 49.54], [3.06, 8.49, 49.24], [0.88, 6.45, 49.07], [3.06, 12.41, 48.49], [0.89, 10.4, 48.39], [3.06, 14.71, 47.97], [0.88, 7.11, 47.47], [1.72, 12.49, 47.45], [0.04, 12.49, 47.45], [3.06, 9.62, 47.13], [3.06, 11.35, 46.99], [1.71, 8.61, 46.88], [0.04, 8.61, 46.88], [2.22, 6.99, 46.28], [3.89, 6.99, 46.28], [0.88, 13.5, 46.18], [0.88, 5.98, 46.03], [2.22, 12.37, 45.72], [3.89, 12.37, 45.72], [3.06, 8.49, 45.7], [0.88, 10.14, 45.2], [3.06, 14.44, 44.79], [0.88, 12.45, 44.69], [3.06, 9.13, 44.09], [0.88, 7.14, 43.98], [3.06, 11.44, 43.57], [0.88, 13.09, 43.07], [1.72, 9.22, 43.05], [0.04, 9.22, 43.06], [3.06, 6.35, 42.73], [3.06, 8.08, 42.6], [1.71, 14.59, 42.49], [0.04, 14.59, 42.49], [2.22, 12.97, 41.89], [3.89, 12.97, 41.88], [0.88, 10.23, 41.78], [0.88, 11.96, 41.64], [2.22, 9.1, 41.33], [3.89, 9.1, 41.33], [3.06, 14.47, 41.3], [0.88, 6.87, 40.8], [3.06, 11.17, 40.4], [0.88, 9.18, 40.29], [3.06, 5.86, 39.69], [0.88, 13.12, 39.58], [3.06, 8.17, 39.18], [0.88, 9.82, 38.68], [1.72, 5.95, 38.66], [0.04, 5.95, 38.66], [3.06, 12.33, 38.34], [3.06, 14.06, 38.2], [1.71, 11.32, 38.1], [0.04, 11.32, 38.09], [2.22, 9.7, 37.49], [3.89, 9.7, 37.49], [0.88, 6.96, 37.39], [0.88, 8.69, 37.25], [2.22, 5.83, 36.93], [3.89, 5.83, 36.93], [3.06, 11.2, 36.91], [0.87, 12.83, 36.39], [3.02, 7.9, 36.0], [0.87, 5.89, 35.88], [3.02, 11.85, 35.33], [0.84, 9.88, 35.18], [3.04, 14.17, 34.74], [0.84, 6.52, 34.23], [1.68, 11.91, 34.3], [0.0, 11.92, 34.3], [3.01, 9.06, 33.9], [3.01, 10.81, 33.83], [1.67, 8.04, 33.66], [0.01, 8.06, 33.6], [2.19, 6.39, 33.09], [3.84, 6.39, 33.09], [0.86, 12.92, 33.04], [0.91, 14.67, 32.86], [2.19, 11.83, 32.56], [3.85, 11.81, 32.58], [2.99, 7.86, 32.54], [1.06, 9.65, 31.95], [3.1, 13.96, 31.72], [0.81, 11.82, 31.58], [3.06, 16.16, 52.59], [0.88, 4.44, 52.56], [3.12, -0.0, 52.65], [0.88, 1.16, 51.9], [1.69, 15.81, 51.85], [0.06, 15.81, 51.85], [3.06, 3.7, 51.63], [3.06, 5.45, 51.41], [1.72, 2.67, 51.35], [0.04, 2.67, 51.35], [2.22, 1.05, 50.7], [3.9, 1.06, 50.69], [0.88, 16.77, 50.53], [0.88, 0.02, 50.47], [2.22, 15.63, 50.1], [3.89, 15.64, 50.1], [3.06, 2.56, 50.13], [0.88, 4.12, 49.54], [3.06, 17.73, 49.24], [0.88, 15.7, 49.07], [3.06, 3.16, 48.49], [0.89, 1.16, 48.39], [3.06, 5.46, 47.97], [0.88, 16.36, 47.47], [1.72, 3.24, 47.45], [0.04, 3.24, 47.45], [3.06, 0.37, 47.13], [3.06, 2.1, 46.99], [1.71, 17.86, 46.88], [0.04, 17.86, 46.88], [2.22, 16.24, 46.28], [3.89, 16.24, 46.28], [0.88, 4.25, 46.18], [0.88, 15.23, 46.03], [2.22, 3.12, 45.72], [3.89, 3.12, 45.72], [3.06, 17.74, 45.7], [0.88, 0.89, 45.2], [3.06, 5.19, 44.79], [0.88, 3.21, 44.69], [3.06, 18.37, 44.09], [0.88, 16.39, 43.98], [3.06, 2.19, 43.57], [0.88, 3.84, 43.07], [1.72, 18.47, 43.05], [0.04, 18.47, 43.06], [3.06, 15.6, 42.73], [3.06, 17.33, 42.6], [1.71, 5.34, 42.49], [0.04, 5.34, 42.49], [2.22, 3.72, 41.89], [3.89, 3.72, 41.88], [0.88, 0.98, 41.78], [0.88, 2.71, 41.64], [2.22, 18.34, 41.33], [3.89, 18.35, 41.33], [3.06, 5.22, 41.3], [0.88, 16.12, 40.8], [3.06, 1.92, 40.4], [0.88, 18.43, 40.29], [3.06, 15.1, 39.69], [0.88, 3.87, 39.58], [3.06, 17.42, 39.18], [0.88, 0.57, 38.68], [1.72, 15.2, 38.66], [0.04, 15.2, 38.66], [3.06, 3.08, 38.34], [3.06, 4.81, 38.2], [1.71, 2.07, 38.1], [0.04, 2.07, 38.09], [2.22, 0.45, 37.49], [3.89, 0.45, 37.49], [0.88, 16.21, 37.39], [0.88, 17.94, 37.25], [2.22, 15.08, 36.93], [3.89, 15.08, 36.93], [3.06, 1.95, 36.91], [0.89, 3.56, 36.4], [3.1, 17.12, 35.97], [0.89, 15.17, 35.9], [3.09, 2.63, 35.32], [0.91, 0.62, 35.19], [3.07, 4.91, 34.81], [0.91, 15.81, 34.28], [1.75, 2.71, 34.28], [0.07, 2.7, 34.27], [3.11, 18.33, 33.94], [3.1, 1.58, 33.88], [1.78, 17.29, 33.72], [0.1, 17.31, 33.71], [2.26, 15.69, 33.08], [3.95, 15.7, 33.08], [0.89, 3.65, 32.93], [0.85, 5.4, 32.63], [2.26, 2.49, 32.59], [3.93, 2.48, 32.55], [3.16, 17.22, 32.48], [1.08, 0.24, 32.14], [2.98, 4.48, 31.66], [0.94, 2.39, 31.62]], "largest_force_eV_per_A": 0.039}, "notes_on_the_results": {"warnings": ["Alone, the slab of MgB₄ has states deep in its gap, as a face that isn't fully reconstructed does. Its bare levels, the dipole and the work may therefore be far from a real surface's, and so may the line-up where the crystals hardly bond."]}, "run_times": ["structure search with the learned potential PET-MAD and D3 (266 atoms): 462 s on 16 vCPUs (Intel Xeon).", "r²SCAN+rVV10 potentials and edges of a bulk crystal in our DFT code, 2 runs (2 to 20 atoms): 4 to 8 s each on 16 vCPUs (AMD EPYC).", "HSE06 band edges of a bulk crystal in our DFT code, 2 runs (2 to 20 atoms): 6 to 15 s each on 16 vCPUs (AMD EPYC).", "r²SCAN+rVV10 relaxation of a slab in our DFT code, 3 runs (66 to 266 atoms): 54 to 838 s each on 16 vCPUs (AMD EPYC, Intel Xeon).", "r²SCAN+rVV10 single point of a slab in our DFT code, 3 runs (66 to 266 atoms): 71 to 425 s each on 16 vCPUs (AMD EPYC)."]}